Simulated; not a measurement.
{"material": "P6₃/mmc Ti₂AlN(0001) on Fd-3m ZnAl₂O₄(111)", "family": "metals on semiconductors and insulators", "design": {"substrate": "ZnAl2O4", "film": "Ti2AlN", "fit": 1}, "method": "One abrupt interface between two stoichiometric slabs in vacuum, at 0 K, with the film strained to the substrate. Indices are on the axes of each space group's standard setting. Each crystal was relaxed beforehand in r²SCAN+rVV10 in VASP. The learned potential PET-MAD ranked its faces and endings, and with D3 chose the arrangement, and but for magnetic metals and some other magnets set the film's thinning and inner displacements and each slab's far face, which DFT holds as they are. r²SCAN+rVV10 in our DFT code (PAW, 480 eV, dipole correction) relaxed up to 6 Å on each side of the interface, and the same atoms of each slab alone, for up to three pairs of endings. The values are those of the pair with the highest work of separation less the cost of its two cuts, which is the potential's less what the bare slabs gain in DFT. That pair's bare substrate is then looked up in a table, made once beforehand, of the slabs that this library's calculations relaxed for the same cut of that face. The lowest in the same cell and on the same k-mesh is taken, unless one on another mesh, or in a smaller cell that tiles this one, is clearly lower. Any with more paired anions is passed over. The table's slab is run as it stands, in this cell and on this k-mesh, and here it's 0.52 J/m² lower than the search's own. So the work of separation, the substrate's bare levels and the dipole are that slab's. The bare film is the search's own, and may not be its lowest. The field that carries the joined cell's band edges to the interface is still fitted with the search's own slab. Band edges are those of the unstrained bulk crystals in HSE06, plus any spin–orbit shift, lined up by the atoms' potentials in each slab's middle, and followed to the interface along any field there. The spin–orbit shifts of ZnAl₂O₄ are from r²SCAN in VASP.", "check_against_measurements": {"summary": "The barriers were compared with published measurements on 249 pairs, whatever face was measured and with a pair's two barriers related by its measured gap, and were 0.45 eV off for electrons and 0.53 for holes (root mean square), with the largest misses on wide gaps. Their differences between two substrates under one metal beat predicting none, though for electrons only narrowly without the gaps of over 5 eV, but those between two metals on one substrate didn't: they were 0.44 eV off against 0.38, though 70% of those measured at 0.2 eV or more had the right sign. The works were compared with those of 62 pairs, mostly from liquid drops on ceramics or glass and then raised by 28% (the median by which the solid metals' calculated surface energies exceed their liquids' measured surface tensions), and were 0.76 J/m² too high on average, most of all on nitrides, SiC and diamond, and their differences were worse than predicting none (1.04 against 0.54 J/m²). The dipole is unchecked. Where two metals' barriers were calculated to differ by 0.65 eV or more, the measured difference was typically a third of that, so a ranking of metals is the calculation's, and may not hold in real contacts. The 25 electron barriers that were calculated at 0.6 eV or less, with 1.5 eV or more for holes, were 0.5 eV too low on average. About a fifth of the library was added after this comparison: most of its magnets, ordered alloys and semimetals, every crystal of over 24 atoms, and those with Pr, Nd or a noble gas. Eleven electron barriers with those metals, seven of them Cr's, were then 0.77 eV off, or 0.43 without Cr on BN, which was 2.2 eV too low. Three more were stopped unfinished.", "properties": {"electron barrier": {"bar": "missed, with an error in a change of substrate of 0.63 eV, against a bar of 0.40 and 1.31 for predicting no change", "least_change_taken_as_resolved": "0.65 eV"}, "hole barrier": {"bar": "missed, with an error in a change of substrate of 0.80 eV, against a bar of 0.40 and 1.71 for predicting no change", "least_change_taken_as_resolved": "0.8 eV"}}, "failed": {"a barrier's change between two metals on one substrate": "an error of 0.44 eV, against a bar of 0.40 and 0.38 for predicting no change", "work of separation": "an error in a change of 1.04 J/m², against a bar of 0.45 and 0.54 for predicting no change"}}, "known_limit": "Against measurements of liquid metals on crystals with a gap, this method's works of separation did worse than predicting no change. They are those of ideal, clean faces, and can be many times the measured ones, above all on diamond, SiC and nitrides. Our DFT code often warns that a k-mesh, which is shifted off Γ, lacks the crystal's symmetry. For 107 bulk crystals with that warning, the HSE06 gaps were within 0.1 eV of VASP's. Its effect on the slabs is untested.", "warnings": ["Nothing tests how far the two crystals would react in time, or whether this interface could be grown. Other faces, endings or oxygen contents can give very different values."], "caution": "Some of these results are doubtful; see the notes after them.", "substrate": {"formula": "ZnAl2O4", "space_group": "Fd-3m", "lattice_lengths_A": [8.061, 8.061, 8.061], "face": "(111)", "cells_in_the_ending": 2, "outer_planes_before_relaxing": "Al, Zn₂ at 0.6 Å, O₈ at 1.3 Å, Al₆ at 2.3 Å", "on_the_relaxed_bare_face": "each element's outermost atom lies at a depth of 0.0 Å for O, 1.1 Å for Zn and 1.3 Å for Al", "hse06_gap_eV": 6.04, "r2scan_rvv10_gap_without_spin_orbit_coupling_eV": 4.76, "spin_orbit_coupling_included": true, "bare_ionisation_energy_eV": 8.56, "bare_electron_affinity_eV": 2.52}, "film": {"formula": "Ti2AlN", "space_group": "P6_3/mmc", "lattice_lengths_A": [2.975, 2.975, 13.605], "face": "(0001)", "cells_in_the_ending": 1, "outer_planes_before_relaxing": "Ti, N at 1.2 Å, Ti at 2.3 Å", "on_the_relaxed_bare_face": "each element's outermost atom lies at a depth of 0.0 Å for Ti, 1.2 Å for N and 4.7 Å for Al", "note": "The lattice lengths are the unstrained crystal's, and the bare levels the strained film's.", "bare_work_function_eV": 4.97}, "fit": "8 cells of Ti₂AlN(0001) on 2 of ZnAl₂O₄(111), with [11-20] along [1-10], in 56.3 Å² and 176 atoms; the film is strained by −4.2% and −4.2% in the plane and +2.5% along its normal", "values": {"electron_barrier_eV": 1.74, "hole_barrier_eV": 4.3, "work_of_separation_J_per_m2": 2.9, "shortest_distance_across_A": 2.07, "interface_dipole_eV": 0.71}, "standard_errors": {"electron_barrier_eV": 0.23, "hole_barrier_eV": 0.23, "interface_dipole_eV": 0.23}, "definitions": {"electron_barrier_eV": "The substrate's conduction edge less the Fermi level.", "hole_barrier_eV": "The Fermi level less the substrate's valence edge.", "work_of_separation_J_per_m2": "The energy to part the interface into two relaxed slabs, with the film still strained.", "shortest_distance_across_A": "The shortest distance between an atom of the substrate and one of the film.", "interface_dipole_eV": "How far joining raises the film's levels against the substrate's, from where a common vacuum level puts them.", "standard_errors": "Rough allowances for tied endings, a field in a slab, charge in r²SCAN's bands or a semimetal's gap on the k-mesh. They aren't statistical, and leave out the method's own error."}, "search": ["the learned potential PET-MAD, with D3's dispersion, relaxed 32 placings of 2 pairs of endings, and has a work of separation of 3.94 J/m² for this one, against its own bare slabs", "ZnAl₂O₄(111) is made neutral by a partly filled outer plane, and ends, before relaxing and in 2 cells of its face, in Al, Zn₂ at 0.6 Å, O₈ at 1.3 Å, Al₆ at 2.3 Å", "Ti₂AlN ends, before relaxing and in one cell of its face, in Ti, N at 1.2 Å, Ti at 2.3 Å"], "other_endings": [], "bonding": "shortest distance across 2.07 Å (Ti–O, the film's atom first); contacts within 1.17 times their covalent radii and 0.7 Å of both atoms' shortest: Ti–O 8.9 per nm² at 2.07–2.18 Å, Ti–Zn 10.7 per nm² at 2.54–2.64 Å, Ti–Al 5.3 per nm² at 2.59–2.60 Å", "structure": {"cell_A": [[-2.85, 4.936, 0.0], [-8.55, -4.936, 0.0], [0.0, 0.0, 44.8]], "symbols": "Al Zn Zn O O O O O O O O Al Al Al Al Al Al O O O O O O O O Zn Zn Al Al Zn Zn O O O O O O O O Al Al Al Al Al Al O O O O O O O O Zn Zn Al Al Zn Zn O O O O O O O O Al Al Al Al Al Al O O O O O O O O Zn Zn Al Al Zn Zn O O O O O O O O Al Al Al Al Al Al O O O O O O O O Zn Zn Al Al Ti N Ti Al Ti N Ti Al Ti N Ti Al Ti N Ti Al Ti N Ti Al Ti N Ti Al Ti N Ti Al Ti N Ti Al Ti N Ti Al Ti N Ti Al Ti N Ti Al Ti N Ti Al Ti N Ti Al Ti N Ti Al Ti N Ti Al Ti N Ti", "substrate_atoms": 112, "positions_from_the_learned_potential_A": [[-5.71, 3.28, 6.83], [-5.8, -3.35, 7.42], [-2.77, 1.69, 7.48], [-7.23, -2.38, 7.87], [-7.0, 2.54, 7.7], [-8.53, -0.13, 7.87], [-4.43, 2.52, 7.69], [-9.84, -2.39, 7.9], [-2.88, -0.16, 7.68], [-2.88, 4.92, 7.96], [-5.67, 0.01, 7.97], [-4.36, -0.8, 8.94], [-4.18, 4.17, 8.96], [-5.72, 1.56, 8.94], [-9.94, -0.8, 8.8], [-7.15, -0.84, 8.78], [-8.52, -3.27, 8.8], [-5.7, 3.29, 9.77], [-8.54, -1.64, 9.86], [-6.96, 0.76, 10.05], [-7.3, -4.22, 10.02], [-5.67, -1.47, 10.05], [-1.29, 0.72, 10.04], [-4.4, 0.75, 10.02], [-2.88, 3.46, 10.05], [-5.74, -3.32, 10.65], [-2.81, 1.67, 10.69], [-8.53, -4.92, 11.23], [-5.72, -0.01, 11.25], [-2.85, -1.64, 11.78], [-8.55, -1.65, 11.76], [-4.44, -0.73, 12.48], [-1.26, -0.73, 12.48], [-5.7, 1.46, 12.48], [-10.14, -0.73, 12.48], [-6.96, -0.73, 12.48], [-8.55, -3.48, 12.48], [-5.7, -3.29, 12.61], [-2.85, 1.65, 12.61], [-1.42, 0.82, 13.57], [-7.12, -4.11, 13.57], [-2.85, 3.29, 13.57], [-7.12, 0.82, 13.57], [-4.28, 0.82, 13.57], [-5.7, -1.65, 13.57], [-0.0, 0.0, 14.54], [-5.7, -0.0, 14.54], [-4.11, 2.37, 14.67], [-4.44, -2.56, 14.67], [-2.85, 0.19, 14.67], [-6.96, -2.56, 14.67], [-1.59, 2.37, 14.67], [-8.55, 0.19, 14.67], [-2.85, -1.65, 15.32], [-8.55, -1.65, 15.32], [-5.7, -3.29, 15.9], [-2.85, 1.65, 15.9], [-0.0, 0.0, 16.48], [-5.7, -0.0, 16.48], [-1.59, 0.92, 17.13], [-6.96, -4.02, 17.13], [-2.85, 3.1, 17.13], [-7.29, 0.92, 17.13], [-4.11, 0.92, 17.13], [-5.7, -1.83, 17.13], [-2.85, -1.65, 17.26], [-8.55, -1.65, 17.26], [-7.12, -2.47, 18.23], [-4.28, -2.47, 18.23], [-8.55, -0.0, 18.23], [-4.28, 2.47, 18.23], [-1.42, 2.47, 18.23], [-2.85, 0.0, 18.23], [-5.7, -3.29, 19.19], [-2.85, 1.65, 19.19], [-9.81, -0.92, 19.33], [-1.59, -0.92, 19.33], [-8.55, -3.1, 19.33], [-4.11, -0.92, 19.33], [-7.29, -0.92, 19.33], [-5.7, 1.83, 19.33], [-11.4, 0.0, 20.06], [-5.7, -0.0, 19.8], [-2.8, -1.62, 20.51], [-8.62, -1.68, 20.57], [-5.74, -3.31, 21.12], [-2.81, 1.67, 21.13], [-7.35, -2.43, 21.79], [-4.1, -2.36, 21.67], [-8.63, -0.21, 21.79], [-4.4, 2.61, 21.78], [-9.83, -2.38, 21.93], [-2.79, -0.18, 21.78], [-11.39, 0.0, 22.07], [-5.7, -0.0, 21.71], [-4.26, -0.83, 22.67], [-4.26, 4.12, 23.04], [-5.7, 1.67, 22.66], [-9.99, -0.81, 23.08], [-7.15, -0.84, 22.66], [-8.55, -3.31, 23.08], [-2.88, -1.66, 23.94], [-8.54, -1.64, 24.05], [-6.99, 0.74, 23.64], [-10.04, 0.78, 24.14], [-5.71, -1.49, 23.64], [-1.3, 0.74, 24.13], [-4.47, 0.71, 23.67], [-2.86, 3.44, 24.13], [-8.34, 1.77, 24.55], [-2.99, 1.56, 24.42], [-5.76, -0.03, 24.7], [-8.55, 0.0, 37.97], [-7.13, -4.11, 35.71], [-9.98, -0.82, 34.51], [-8.56, 0.0, 33.3], [-7.13, -4.11, 31.06], [-8.61, -0.03, 28.82], [-9.97, -0.82, 27.46], [-7.12, -4.11, 26.26], [-5.7, 0.0, 37.97], [-7.13, 0.83, 35.71], [-7.13, -0.82, 34.51], [-5.7, 0.0, 33.3], [-7.13, 0.83, 31.06], [-5.7, 0.0, 28.9], [-7.15, -0.83, 27.72], [-7.15, 0.83, 26.66], [-7.12, -2.46, 37.97], [-8.55, -1.64, 35.71], [-8.55, -3.29, 34.51], [-7.13, -2.47, 33.3], [-8.56, -1.64, 31.06], [-7.19, -2.5, 28.82], [-8.55, -3.28, 27.46], [-8.49, -1.61, 26.13], [-4.27, -2.46, 37.97], [-5.7, -1.64, 35.71], [-5.7, -3.29, 34.51], [-4.28, -2.47, 33.3], [-5.71, -1.64, 31.06], [-4.27, -2.46, 28.89], [-5.74, -3.31, 27.76], [-5.71, -1.66, 26.66], [-4.27, 2.47, 37.97], [-2.85, -1.64, 35.71], [-5.7, 1.65, 34.51], [-4.28, 2.47, 33.3], [-2.86, -1.64, 31.06], [-4.26, 2.52, 28.78], [-5.7, 1.67, 27.7], [-2.92, -1.68, 26.11], [-9.97, -2.46, 37.97], [-2.85, 3.29, 35.71], [-2.85, 1.65, 34.51], [-1.43, 2.47, 33.3], [-2.86, 3.29, 31.06], [-9.96, -2.45, 28.7], [-2.83, 1.66, 27.63], [-2.86, 3.3, 26.26], [-2.85, 0.0, 37.97], [-4.28, 0.83, 35.71], [-4.28, -0.82, 34.51], [-2.86, 0.0, 33.3], [-4.28, 0.83, 31.06], [-2.8, -0.01, 28.78], [-4.26, -0.83, 27.69], [-4.27, 0.83, 26.6], [-8.55, -4.93, 37.97], [-1.43, 0.83, 35.71], [-1.43, -0.82, 34.51], [-0.0, 0.0, 33.3], [-1.43, 0.83, 31.06], [-0.0, 0.0, 28.68], [-1.44, -0.83, 27.46], [-1.43, 0.82, 26.26]], "relaxed_positions_A": [[-5.71, 3.28, 6.83], [-5.8, -3.35, 7.42], [-2.77, 1.69, 7.48], [-7.23, -2.38, 7.87], [-7.0, 2.54, 7.7], [-8.53, -0.13, 7.87], [-4.43, 2.52, 7.69], [-9.84, -2.39, 7.9], [-2.88, -0.16, 7.68], [-2.88, 4.92, 7.96], [-5.67, 0.01, 7.97], [-4.36, -0.8, 8.94], [-4.18, 4.17, 8.96], [-5.72, 1.56, 8.94], [-9.94, -0.8, 8.8], [-7.15, -0.84, 8.78], [-8.52, -3.27, 8.8], [-5.7, 3.29, 9.77], [-8.54, -1.64, 9.86], [-6.96, 0.76, 10.05], [-7.3, -4.22, 10.02], [-5.67, -1.47, 10.05], [-1.29, 0.72, 10.04], [-4.4, 0.75, 10.02], [-2.88, 3.46, 10.05], [-5.74, -3.32, 10.65], [-2.81, 1.67, 10.69], [-8.53, -4.92, 11.23], [-5.72, -0.01, 11.25], [-2.85, -1.64, 11.78], [-8.55, -1.65, 11.76], [-4.44, -0.73, 12.48], [-1.26, -0.73, 12.48], [-5.7, 1.46, 12.48], [-10.14, -0.73, 12.48], [-6.96, -0.73, 12.48], [-8.55, -3.48, 12.48], [-5.7, -3.29, 12.61], [-2.85, 1.65, 12.61], [-1.42, 0.82, 13.57], [-7.12, -4.11, 13.57], [-2.85, 3.29, 13.57], [-7.12, 0.82, 13.57], [-4.28, 0.82, 13.57], [-5.7, -1.65, 13.57], [0.0, 0.0, 14.54], [-5.7, 0.0, 14.54], [-4.11, 2.37, 14.67], [-4.44, -2.56, 14.67], [-2.85, 0.19, 14.67], [-6.96, -2.56, 14.67], [-1.59, 2.37, 14.67], [-8.55, 0.19, 14.67], [-2.85, -1.65, 15.32], [-8.55, -1.65, 15.32], [-5.7, -3.29, 15.9], [-2.85, 1.65, 15.9], [0.0, 0.0, 16.48], [-5.7, 0.0, 16.48], [-1.59, 0.92, 17.13], [-6.96, -4.02, 17.13], [-2.85, 3.1, 17.13], [-7.29, 0.92, 17.13], [-4.11, 0.92, 17.13], [-5.7, -1.83, 17.13], [-2.85, -1.65, 17.26], [-8.55, -1.65, 17.26], [-7.12, -2.47, 18.23], [-4.28, -2.47, 18.23], [-8.55, 0.0, 18.23], [-4.28, 2.47, 18.23], [-1.42, 2.47, 18.23], [-2.85, 0.0, 18.23], [-5.7, -3.29, 19.19], [-2.85, 1.65, 19.19], [-9.81, -0.92, 19.33], [-1.59, -0.92, 19.33], [-8.55, -3.1, 19.33], [-4.11, -0.92, 19.33], [-7.29, -0.92, 19.33], [-5.7, 1.83, 19.33], [-11.4, 0.0, 20.07], [-5.7, -0.0, 19.8], [-2.8, -1.62, 20.51], [-8.62, -1.69, 20.57], [-5.75, -3.32, 21.12], [-2.82, 1.67, 21.14], [-7.35, -2.43, 21.8], [-4.1, -2.37, 21.66], [-8.63, -0.22, 21.8], [-4.4, 2.61, 21.78], [-9.83, -2.38, 21.94], [-2.79, -0.18, 21.78], [-11.4, 0.0, 22.08], [-5.71, -0.01, 21.71], [-4.26, -0.83, 22.66], [-4.26, 4.12, 23.05], [-5.71, 1.66, 22.66], [-9.99, -0.81, 23.09], [-7.14, -0.83, 22.66], [-8.55, -3.31, 23.09], [-2.89, -1.67, 23.94], [-8.54, -1.64, 24.07], [-7.0, 0.74, 23.65], [-10.05, 0.78, 24.16], [-5.71, -1.49, 23.65], [-1.31, 0.74, 24.15], [-4.48, 0.7, 23.66], [-2.86, 3.44, 24.15], [-8.34, 1.77, 24.56], [-3.03, 1.54, 24.47], [-5.76, -0.03, 24.7], [-8.53, 0.01, 38.05], [-7.11, -4.11, 35.79], [-9.96, -0.82, 34.58], [-8.54, 0.01, 33.38], [-7.12, -4.11, 31.13], [-8.61, -0.03, 28.87], [-9.96, -0.82, 27.48], [-7.09, -4.09, 26.31], [-5.68, 0.01, 38.05], [-7.11, 0.83, 35.79], [-7.11, -0.82, 34.58], [-5.69, 0.01, 33.38], [-7.12, 0.83, 31.13], [-5.69, 0.0, 28.96], [-7.15, -0.84, 27.77], [-7.13, 0.84, 26.72], [-7.11, -2.46, 38.05], [-8.54, -1.64, 35.79], [-8.54, -3.28, 34.58], [-7.11, -2.46, 33.38], [-8.54, -1.64, 31.13], [-7.18, -2.5, 28.87], [-8.55, -3.28, 27.48], [-8.45, -1.58, 26.14], [-4.26, -2.46, 38.05], [-5.69, -1.64, 35.79], [-5.69, -3.28, 34.58], [-4.26, -2.46, 33.38], [-5.69, -1.64, 31.13], [-4.26, -2.46, 28.94], [-5.74, -3.32, 27.79], [-5.69, -1.66, 26.72], [-4.26, 2.48, 38.05], [-2.84, -1.64, 35.79], [-5.69, 1.65, 34.58], [-4.26, 2.47, 33.38], [-2.84, -1.64, 31.13], [-4.25, 2.53, 28.83], [-5.69, 1.68, 27.75], [-2.94, -1.7, 26.12], [-9.96, -2.46, 38.05], [-2.84, 3.3, 35.79], [-2.84, 1.65, 34.58], [-1.41, 2.47, 33.38], [-2.84, 3.3, 31.13], [-9.93, -2.44, 28.74], [-2.8, 1.67, 27.66], [-2.86, 3.28, 26.31], [-2.83, 0.01, 38.05], [-4.26, 0.83, 35.79], [-4.26, -0.82, 34.58], [-2.84, 0.01, 33.38], [-4.27, 0.83, 31.13], [-2.79, -0.01, 28.83], [-4.24, -0.83, 27.75], [-4.28, 0.82, 26.67], [-8.53, -4.93, 38.05], [-1.41, 0.83, 35.79], [-1.41, -0.82, 34.58], [0.01, 0.01, 33.38], [-1.42, 0.83, 31.13], [0.0, 0.0, 28.73], [-1.43, -0.82, 27.49], [-1.44, 0.82, 26.31]], "largest_force_eV_per_A": 0.057}, "notes_on_the_results": {"warnings": ["The slab of ZnAl₂O₄ carries a field, by which its levels are put 1.52 eV lower at the interface than in its middle. The values are less sure for that.", "Alone, the slab of ZnAl₂O₄ has states deep in its gap, as a face that isn't fully reconstructed does. Its bare levels, the dipole and the work may therefore be far from a real surface's, and so may the line-up where the crystals hardly bond.", "Alone, the slab of ZnAl₂O₄ has rearranged, moving an atom of O by 3.0 Å. Its bare levels are that slab's, and the work is measured against it.", "The method joins the film to the table's slab again only where under 0.5 J/m² of work is left, so this joined cell is the search's own, and may not be the lowest. A lower one would have a higher work, and could have another line-up and dipole.", "The comparison with measurements had each search's own bare slabs and joined cell, so it doesn't test a work that is found this way."]}, "run_times": ["structure search with the learned potential PET-MAD and D3 (176 atoms): 360 s on 16 vCPUs (Intel Xeon).", "r²SCAN+rVV10 potentials and edges of a bulk crystal in our DFT code (14 atoms): 7 s on 16 vCPUs (AMD EPYC).", "HSE06 band edges of a bulk crystal in our DFT code (14 atoms): 9 s on 16 vCPUs (AMD EPYC).", "r²SCAN+rVV10 relaxation of a slab in our DFT code, 3 runs (64 to 176 atoms): 111 to 523 s each on 16 vCPUs (AMD EPYC).", "r²SCAN+rVV10 single point of a slab in our DFT code, 3 runs (64 to 176 atoms): 75 to 618 s each on 16 vCPUs (AMD EPYC, Intel Xeon).", "r²SCAN+rVV10 single point of the table's slab in our DFT code (112 atoms): 121 s on 16 vCPUs (AMD EPYC).", "HSE06 band edges of ZnAl₂O₄, at listed points and over the zone, in our DFT code (14 atoms): 14 s on 16 vCPUs (Intel Xeon)."]}